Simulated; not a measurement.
{"series": "The size of an interstitial O in crystals with a gap, at the charge -2", "what_changes": "the host", "about": "These values are gathered from the members' own records, and the series may have further members that aren't given here. A pair of members is compared in the methods that have both. The methods disagree on it if two put it in opposite orders, each by more than any stated margin, and it's otherwise too close to tell if one is within that margin. Signs are counted likewise. A percentage is null where the mean size is within the margin. Agreement between methods doesn't show that they're right.", "quantities": [{"quantity": "the relaxation volume with the Fermi level tied to the valence band's edge, in Å³", "methods_and_checks": ["Plane-wave PAW DFT, from supercells' stresses, with each method on its own lattice. Against measurements, and as a share of their mean size, HSE06 missed the volumes of 12 dopants in Si, Ge, GaAs and diamond by 20% on average, the pressure shifts of 16 levels in Si, Ge, GaAs and InP by 19%, and the traceless dipoles of 6 defects in Si and diamond by 26%, with every clear sign right. Most of those levels' shifts are largely the band's own. No other host was checked, and so no oxide or nitride."], "members": [{"member": "4H-SiC", "HSE06": 10.1, "DD-r²SCAN": 10.2, "r²SCAN": 10.3}, {"member": "bixbyite Y2O3", "HSE06": 11.2, "DD-r²SCAN": 10.7, "r²SCAN": 10.9}, {"member": "crystalline InGaZnO4 with Ga and Zn ordered", "HSE06": 6.0, "DD-r²SCAN": 5.6, "r²SCAN": 5.1}, {"member": "hexagonal La2O3", "HSE06": 10.9, "DD-r²SCAN": 9.4, "r²SCAN": 9.1}, {"member": "monoclinic HfO2", "HSE06": 2.4, "DD-r²SCAN": 4.2, "r²SCAN": 4.2}, {"member": "monoclinic ZrO2", "HSE06": 1.1, "DD-r²SCAN": 3.2, "r²SCAN": 3.6}, {"member": "polar Hf0.5Zr0.5O2 with its cations ordered", "HSE06": 7.0, "DD-r²SCAN": 6.8, "r²SCAN": 6.9}, {"member": "polar orthorhombic HfO2", "HSE06": 7.8, "DD-r²SCAN": 7.6, "r²SCAN": 7.8}, {"member": "rock-salt MgO", "HSE06": 28.8, "DD-r²SCAN": 28.0}, {"member": "wurtzite AlN", "HSE06": 10.7, "DD-r²SCAN": 10.8, "r²SCAN": 10.9}, {"member": "wurtzite GaN", "HSE06": 10.9, "DD-r²SCAN": 10.6, "r²SCAN": 10.6}, {"member": "zinc-blende GaAs", "HSE06": 7.8, "DD-r²SCAN": 7.7, "r²SCAN": 7.7}, {"member": "α-Al2O3", "HSE06": 11.4, "DD-r²SCAN": 11.2, "r²SCAN": 11.6}, {"member": "α-quartz", "note": "This volume may depend on the supercell."}, {"member": "β-Ga2O3", "HSE06": 9.8, "DD-r²SCAN": 9.1, "r²SCAN": 9.9}, {"member": "β-Si3N4", "note": "The search had doubts of its own about this state, such as a rearranged host or a poor fit to a point charge.", "HSE06": 3.8, "DD-r²SCAN": 3.7, "r²SCAN": 3.9}]}]}